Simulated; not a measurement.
{"film": "amorphous In–Ga–Zn oxide (In:Ga:Zn = 10:1:1)", "defect": "one added O", "method": "Plane-wave PAW DFT in our DFT code, at the one k-point (¼, ¼, ¼) and at the film's own fixed lattice. r²SCAN found the structures, with the middle of a smooth cutoff at 330 eV in the searches and then at 540 eV. HSE06, DD-PBE0 and HISS are single points at those structures, at 510 eV. DD-PBE0 has 1/ε∞ = 0.25 of exact exchange, by the film's calculated ε∞, and HISS is a double range-separated hybrid. An even number of electrons was relaxed without spin, and then tested for a lower magnetic state in r²SCAN, but in the hybrids only at a peroxide's saddles with a narrow gap. \"HSE06, relaxed\" is no single point, but has each structure converged again in HSE06. At each charge DFT relaxed starting structures about the site. Where a first round of those gave a form of the wanted sort, with an even number of electrons, a learned potential proposed more. The lowest form of that sort was taken, which needn't be the lowest in the cell. Where hops were searched, it then settled, step by step, into any lower minimum that it reaches with its charge kept, either over less than 0.2 eV or, if that minimum is no hop away, by a way no higher than its lowest hop. The film wasn't annealed about it. At −2 the added O is an oxide ion like the rest, and is taken to be the one that is left over when all O are matched to the perfect film's sites by the least movement. At 0 two O are bonded, as a peroxide. The first starts lay within about 3.5 Å of the chosen O, and were followed wherever they relaxed to. The charge −1, which has one hole within 4.2 Å of the added O, was searched from their forms. A single hole counts as trapped if two atoms have at least 0.45 of its spin in r²SCAN, by Hirshfeld's moments. r²SCAN tends to spread a hole, and to distort the film too little about it. It may find none where a hybrid would, and the hybrids' single points may bind one too weakly. That, or a missed form, would make the correlation energy U too low. So a hole was also relaxed in HSE06 directly, with the metals pushed back from one O near the defect, and the spin set there. It began from r²SCAN's lowest minimum, or from the form with no hole, and r²SCAN's starts may include its result. In \"HSE06, relaxed\", levels and comparisons between sites take the lower of the two forms, unless that hole went over 4.2 Å away. Where it's over 0.1 eV the lower, those comparisons leave out the other methods' values that involve this charge, as a film's means always do. They leave out those values in every method where HSE06's hole didn't stay at the defect, and r²SCAN's lies over 0.2 eV above one that spread or went elsewhere. A hop moves the defect by over 1.5 Å, or changes which anions are bonded to each other. It keeps its charge all the way, and in r²SCAN has a barrier back of at least 0.15 eV. Ways on which the charge leaves for a band weren't aimed at, and don't count. An oxide ion often moves by pushing on the next, so any O within 3 Å of it may make that move. But where the spare's own place moves no more than 1.5 Å, it's called a rearrangement, and isn't ranked among the ion's hops. A peroxide's paths were searched without spin, so a lower one on which its two holes part would be missed. A hop's barrier is r²SCAN's highest saddle over the start, with no zero-point energy or correction for images. Where it has several, those within 0.1 eV of that one were tested too, and some lower ones, as where its prefactor is large. So was every saddle at which a peroxide's bond is over 1.6 Å long, or shared with a third O, as the hybrids raise those. Its rate adds the waiting time over any of them that lengthens the wait by a quarter or more in some method. An untested one may still be the slowest. A rate is along that one way, and counts no time in any minimum but the start. A hop's end may fall further. A single hop may be undone, so these aren't the activation energies of diffusion. Rates are from harmonic transition-state theory with quantum modes and no thermal expansion, times Skodje and Truhlar's tunnelling factor for a parabolic barrier. A prefactor is one saddle's rate divided by exp(−barrier/kT), so it includes the zero-point energy, which the barrier leaves out. Every method's rate has r²SCAN's prefactor, in which any other mode within 15 cm⁻¹ of zero counts as 15. A hop is a site's lowest of its sort in r²SCAN, even where the defect would sooner ionise. A site has no value where none of that sort was converged, and may have none where its search suggests a lower one, so those that have one needn't be typical. Nor has it one in a method in which the hop is shallow, with a filled level at its start or a counted saddle over the conduction edge or within 0.3 eV of it. Of a site's hops that end with the same sort of bonds among anions, only the lowest counts, and none does where a lower way was left unjoined. Two sites that lead to one form and hop count once. Each quantity is over the sites that have it in all the methods shown, if there are at least four, and a method that lacks over a fifth of its sites isn't shown. Any groups are by the metals about the defect's anion at the start.", "film's_making": "The film is modelled by 7 cubic, periodic and stoichiometric cells of 177 atoms, with no surface and no hydrogen of their own. A learned potential cooled each from a melt, at 30 K/ps from 1,900 to 700 K, at no pressure. Most compositions were cooled more slowly, but those like this one then tend to crystallise. 1 more of this film's cells was dropped for beginning to crystallise. r²SCAN relaxed the cells to zero pressure, though a cube keeps a shear stress of about 1 GPa, and aged them: it put a vacancy (neutral, and +2) or a proton at each O, or a hydride beside each metal atom, relaxed, undid that and relaxed again, and kept any form that was over 0.04 eV lower with no O–O or metal–metal bond. A wider search can still find lower ones. A sputtered or ALD film isn't made so, and its structure may differ.", "known_errors": {"hops": "At 14 sites of seven such defects in two compositions, r²SCAN's search was repeated with about twice the starts and paths. Two, of F and Cl in an O's place, found lower starts and hadn't ended. Of the others' 14 lowest barriers, eight stayed within 0.05 eV, and six fell, by 3 to 23%, so a lower hop is often missed. Converged again in cells four times as large, in r²SCAN at the lower cutoff, 13 barriers moved by 0.06 eV (root mean square; 4% of their mean), and one of them by about 20%. Another, which moves 26 atoms, didn't converge there. At the same structures, 94 r²SCAN barriers, none of them O₂'s, differed in VASP by 0.05 eV (root mean square; 4% of their mean), and the oxide ion's by 9%. Against the RPA at the same structures, 131 barriers of F, Cl, N₂ and the oxide ion differed by 8% in r²SCAN, 4% in HSE06, 5% in DD-PBE0 and 14% in HISS (root mean squares, over their mean of 1.3 eV). But 31 of a peroxide were on average 5% under the RPA's in r²SCAN, and 28% over it in HSE06, 33% in DD-PBE0 and 55% in HISS. These defects' prefactors weren't tested, and nor was the harmonic approximation."}, "lab_check": {"hops": "We know of no measured barrier or rate that is surely this defect's, so these values are unchecked."}, "density_g/cm³": 6.57, "sites": "14 in 7 cells, each an O that was chosen at random, apart from its cell's others", "of_which_are_in_a_lower_form_of_their_cell,_to_which_the_defect_led,_and_needn't_be_typical": 2, "sites_at_which_a_hop_was_found,_by_charge": {"−2": 14, "0": 13}, "the barrier of the lowest hop found at charge −2 (the spare oxide ion moves on), in eV": {"sites": 9, "mean": {"r²SCAN": 0.91, "HSE06": 0.89, "DD-PBE0": 0.9, "HISS": 0.94, "HSE06, relaxed": 0.89}, "standard_deviation": {"r²SCAN": 0.32, "HSE06": 0.31, "DD-PBE0": 0.31, "HISS": 0.33, "HSE06, relaxed": 0.29}, "least": {"r²SCAN": 0.34, "HSE06": 0.32, "DD-PBE0": 0.32, "HISS": 0.34, "HSE06, relaxed": 0.33}, "most": {"r²SCAN": 1.28, "HSE06": 1.26, "DD-PBE0": 1.27, "HISS": 1.35, "HSE06, relaxed": 1.21}, "note": "Those that have it needn't be typical. At 8 of them, in some method and with electrons at the conduction edge, the defect may sooner change its charge."}, "log10 of the rate per second of the lowest hop found at charge −2 (the spare oxide ion moves on), at 100 °C": {"sites": 9, "mean": {"r²SCAN": 0.5, "HSE06": 0.7, "DD-PBE0": 0.7, "HISS": 0.0, "HSE06, relaxed": 0.8}, "standard_deviation": {"r²SCAN": 4.3, "HSE06": 4.2, "DD-PBE0": 4.2, "HISS": 4.4, "HSE06, relaxed": 4.0}}, "log10 of the rate per second of the lowest hop found at charge −2 (the spare oxide ion moves on), at 250 °C": {"sites": 9, "mean": {"r²SCAN": 4.1, "HSE06": 4.2, "DD-PBE0": 4.2, "HISS": 3.7, "HSE06, relaxed": 4.3}, "standard_deviation": {"r²SCAN": 3.0, "HSE06": 2.9, "DD-PBE0": 3.0, "HISS": 3.1, "HSE06, relaxed": 2.8}}, "log10 of the rate per second of the lowest hop found at charge −2 (the spare oxide ion moves on), at 400 °C": {"sites": 9, "mean": {"r²SCAN": 6.0, "HSE06": 6.1, "DD-PBE0": 6.1, "HISS": 5.7, "HSE06, relaxed": 6.2}, "standard_deviation": {"r²SCAN": 2.3, "HSE06": 2.3, "DD-PBE0": 2.3, "HISS": 2.4, "HSE06, relaxed": 2.2}}, "the barrier of the lowest hop found at charge 0 (the O–O bond passes to another pair of O), in eV": {"sites": 13, "mean": {"r²SCAN": 1.05, "HSE06": 1.47, "DD-PBE0": 1.49, "HISS": 1.84, "HSE06, relaxed": 1.47}, "standard_deviation": {"r²SCAN": 0.32, "HSE06": 0.34, "DD-PBE0": 0.34, "HISS": 0.37, "HSE06, relaxed": 0.34}, "least": {"r²SCAN": 0.75, "HSE06": 1.06, "DD-PBE0": 1.08, "HISS": 1.33, "HSE06, relaxed": 1.08}, "most": {"r²SCAN": 1.72, "HSE06": 2.17, "DD-PBE0": 2.19, "HISS": 2.6, "HSE06, relaxed": 2.16}, "note": "At 13 of them, in some method and with electrons at the conduction edge, the defect may sooner change its charge."}, "log10 of the rate per second of the lowest hop found at charge 0 (the O–O bond passes to another pair of O), at 100 °C": {"sites": 13, "mean": {"r²SCAN": -0.6, "HSE06": -6.4, "DD-PBE0": -6.6, "HISS": -11.3, "HSE06, relaxed": -6.4}, "standard_deviation": {"r²SCAN": 4.1, "HSE06": 4.3, "DD-PBE0": 4.3, "HISS": 4.6, "HSE06, relaxed": 4.2}}, "log10 of the rate per second of the lowest hop found at charge 0 (the O–O bond passes to another pair of O), at 250 °C": {"sites": 13, "mean": {"r²SCAN": 3.3, "HSE06": -0.8, "DD-PBE0": -0.9, "HISS": -4.3, "HSE06, relaxed": -0.8}, "standard_deviation": {"r²SCAN": 2.8, "HSE06": 3.0, "DD-PBE0": 3.0, "HISS": 3.2, "HSE06, relaxed": 2.9}}, "log10 of the rate per second of the lowest hop found at charge 0 (the O–O bond passes to another pair of O), at 400 °C": {"sites": 13, "mean": {"r²SCAN": 5.5, "HSE06": 2.3, "DD-PBE0": 2.2, "HISS": -0.4, "HSE06, relaxed": 2.4}, "standard_deviation": {"r²SCAN": 2.2, "HSE06": 2.2, "DD-PBE0": 2.3, "HISS": 2.4, "HSE06, relaxed": 2.2}}}